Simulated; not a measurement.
{"series": "Adsorption of OHx on hydroxylated tetragonal SrTiO₃(001), SrO-ended, with 3.3 OH that bridge two Sr and 3.3 lattice OH per nm²", "what_changes": "the number of H", "about": "These values are gathered from the members' own records, and the series may have further members that aren't given here. A pair of members is compared in the methods that have both. The methods disagree on it if two put it in opposite orders, each by more than any stated margin, and it's otherwise too close to tell if one is within that margin. Signs are counted likewise. A percentage is null where the mean size is within the margin. Agreement between methods doesn't show that they're right.", "quantities": [{"quantity": "adsorption energy, in eV", "methods_and_checks": ["Plane-wave PAW DFT, with one adsorbate in a periodic slab's cell. A learned potential proposed the poses, r²SCAN+rVV10 relaxed the best, and the other functionals took its lowest structure, which they relaxed again on metals and left as it was elsewhere, so another form may be lower in them. Each value is for the lowest structure found in which the adsorbate stays whole, counted from the clean slab and the free adsorbate, and is negative for binding. A member that reacted in every start, or in effect in its lowest structure, is missing. Reactions weren't searched for and no barrier was calculated, so a member with no remark on a lower product may be only metastable too. Members can also differ in their cell, as each one's coverage shows, and unlike surfaces in their slab's thickness and in how fully they're ended."], "members": [{"member": "O", "note": "0.8 per nm²; O bonded to the surface's Sr at 2.45 Å, with 1 Sr–O bond of the slab opened, reaching below the outermost atoms; counted from a metastable form of the clean slab; its class is unchecked against measurements", "r²SCAN+rVV10": -2.62, "rev-vdW-DF2": -2.95, "RPBE-D3": -2.58, "HSE06-D3": -2.4, "ωB97M-V": -2.46}, {"member": "OH", "note": "0.8 per nm²; O bonded to the surface's Sr at 2.42 Å, hydrogen-bonded; counted from a metastable form of the clean slab; its class is unchecked against measurements", "r²SCAN+rVV10": -1.52, "rev-vdW-DF2": -1.67, "RPBE-D3": -1.45, "HSE06-D3": -1.25, "ωB97M-V": -1.14}, {"member": "H2O", "note": "0.8 per nm²; O bonded to the surface's Sr at 2.65 Å, hydrogen-bonded; counted from a metastable form of the clean slab; its class is unchecked against measurements", "r²SCAN+rVV10": -0.94, "rev-vdW-DF2": -0.83, "RPBE-D3": -0.77, "HSE06-D3": -0.86, "ωB97M-V": -0.9}], "agreement": {"margin": 0.05, "all methods": {"on_each_member's_sign": {"agree": 3, "disagree": 0}, "on_each_pair's_order": {"agree": 3, "disagree": 0}}, "rev-vdW-DF2 against r²SCAN+rVV10": {"on_each_member's_sign": {"agree": 3, "disagree": 0}, "on_each_pair's_order": {"agree": 3, "disagree": 0}, "mean_difference": -0.123, "mean_absolute_difference_as_percent_of_the_mean_size": 11.6, "mean_absolute_difference_in_changes_between_members_as_percent_of_their_mean_size": 26.2}, "RPBE-D3 against r²SCAN+rVV10": {"on_each_member's_sign": {"agree": 3, "disagree": 0}, "on_each_pair's_order": {"agree": 3, "disagree": 0}, "mean_difference": 0.0933, "mean_absolute_difference_as_percent_of_the_mean_size": 5.5, "mean_absolute_difference_in_changes_between_members_as_percent_of_their_mean_size": 7.7}, "HSE06-D3 against r²SCAN+rVV10": {"on_each_member's_sign": {"agree": 3, "disagree": 0}, "on_each_pair's_order": {"agree": 3, "disagree": 0}, "mean_difference": 0.19, "mean_absolute_difference_as_percent_of_the_mean_size": 11.2, "mean_absolute_difference_in_changes_between_members_as_percent_of_their_mean_size": 11.3}, "ωB97M-V against r²SCAN+rVV10": {"on_each_member's_sign": {"agree": 3, "disagree": 0}, "on_each_pair's_order": {"agree": 3, "disagree": 0}, "mean_difference": 0.193, "mean_absolute_difference_as_percent_of_the_mean_size": 11.4, "mean_absolute_difference_in_changes_between_members_as_percent_of_their_mean_size": 20.2}}}]}